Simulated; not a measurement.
{"reaction": "In(CH3)3 + HN(CH3)2 → In(N(CH3)2)(CH3)2 + CH4", "what": "Protolysis in the gas: the N(CH3)2 of HN(CH3)2 takes the place of CH3 on In, and that leaves with its H.", "about": "One reaction of two uncharged molecules in the gas. The first is a precursor for atomic layer or chemical vapour deposition, a fragment of one or the product of its earlier exchanges, and the other a co-reactant, etchant, by-product or radical that it may meet. Such reactions run where doses overlap, and are only analogues of those on a surface. The reaction was listed by rule, so the same pair may react faster in another way, and its molecules may never have been made. Each is taken as a monomer, though some, such as BH3 and many of Al's, dimerise. Formulas show which atoms are joined, and no multiple bonds.", "method": {"program": "PySCF 2.15.1, in Gaussian basis sets with density fitting. Elements beyond Kr have scalar-relativistic core potentials, and lighter ones no relativity.", "search": "The learned potential OrbMol-v2 searched each molecule's shapes, conformers and spins. It sought the path from random guesses with the bonds half made, and by drawing the free molecules together, and followed each saddle down on both sides. Isomers of one complex are taken to interconvert freely.", "structures": "The lowest few forms of each molecule and the lowest path's saddles were relaxed in ωB97X-D3(BJ), in def2-TZVP with def2-SVP on C and H. So were that path's intermediates, and the reactants' complex and the deepest one where the potential binds them by over 34 kJ/mol, in one whole spin. That functional also gave the harmonic vibrations (by finite differences), the dipoles, the Mayer bond orders and the Hirshfeld charges, whose free atoms are spherical, spin-restricted Hartree–Fock ones.", "energies": "Single points on those structures in def2-TZVPD, with no counterpoise correction. ωB97M-V is the main method, and each molecule has the spin that is lowest in it. Open shells are unrestricted, and so is a singlet saddle, pair's complex or molecule with a partly filled d shell, where ωB97X-D3(BJ) finds that lower. Those states were tested for stability only in that functional, from which the others start. The d⁰ molecules of Cr, Ru and Os were tested too, unless a doubt says otherwise, but are taken as open shells only where all four functionals prefer that by 8 kJ/mol or more, since exact exchange favours it. Other singlet molecules are restricted and untested. r²SCAN has no exact exchange, and usually puts barriers too low. Spin–orbit coupling is left out, but for the levels of free O, OH and halogen atoms, which are from separate first-order PBE0 runs in our DFT code.", "CCSD(T)": "On restricted Hartree–Fock orbitals with a frozen core, in def2-TZVPP, plus MP2's change on going to def2-QZVPP. It isn't extrapolated to a complete basis. Transition metals' outer s and p shells, and the d shells of Ga to Br and In to I, are correlated in these valence bases with no counterpoise correction, which overbinds their saddles and complexes (by up to 26 kJ/mol, or 39%, in a few tests in MP2).", "thermal_terms": "Ideal gases at 1 bar, of rigid rotors with unscaled harmonic vibrations, each in one conformer. The entropy of modes under about 100 cm⁻¹ is damped by Grimme's formula. All the methods share these terms.", "rates": "Transition-state theory from the free reactants over each saddle, with Eckart's tunnelling. That is in series with their meeting, as hard spheres 5 Å across, and with the products' parting, by detailed balance with such a meeting (or for a single product, with its falling apart at kT/h). They're forward rates, in the limit of high pressure, with any complex in a steady state. An error of 10 kJ/mol changes one eightfold at 300 °C. The shared entropies' error can be tenfold too, and isn't in the spread."}, "known_errors": ["Against measurements on small molecules, ωB97M-V missed three of our five marks. Its reaction enthalpies are off by 7 kJ/mol on average (8%) in 27 cases with no transition metal, which passed, and by 20 (24%) in 14 with one, which missed. Its 16 rates of abstraction are off threefold on average, which passed. Its 12 other rates are off twentyfold, and their changes between like cases by 106%, which missed. The worst are its only two of transition metals: Ti(NMe2)4 with NH3 is ten million times too slow, for no known reason, and Fe(CO)4 with H2, which changes spin, 20,000 times too fast. Its 20 activation energies are off by 7 kJ/mol (42%), which missed. In that order CCSD(T), which lacks that Ti case, is off by 6%, 16%, elevenfold, eightfold and 21%. Four more cases have no calculated rate. Nearly all the rates are of silanes and germanes, and none is of Mo, W, Ru, Rh or Ir, nor of an exchange between centres, a silylation, an addition to an oxo or a transfer of O.", "In 47 random cases with a rate, most of them small, a separate search from other random starts gave one over ten times higher in 1 (2%), by 300,000 times, and over ten times lower in 2.", "DFT refines only the potential's lowest saddle for a stage, unless that fails. "], "molecules": {"In(CH3)3": {"spin": "singlet", "reacting_bonds": ["In–C 2.15 Å, order 1.03"], "charges_e": ["In +0.60"], "dipole_D": 0.01, "symmetry_number": 6}, "HN(CH3)2": {"spin": "singlet", "reacting_bonds": ["H–N 1.01 Å, order 0.98"], "dipole_D": 1.07, "symmetry_number": 1}, "In(N(CH3)2)(CH3)2": {"spin": "singlet", "reacting_bonds": ["In–N 2.02 Å, order 0.99"], "charges_e": ["In +0.60"], "dipole_D": 0.82, "symmetry_number": 2}, "CH4": {"spin": "singlet", "reacting_bonds": ["H–C 1.10 Å, order 1.00"], "dipole_D": 0.0, "symmetry_number": 12}}, "reaction_enthalpy_at_298_K_kJ_mol": {"ωB97M-V": -45.5, "PW6B95-D3(BJ)": -48.3, "PBE0-D3(BJ)": -44.9, "r²SCAN-D4": -52.8, "CCSD(T)": -54.0, "range": "9.1 kJ/mol, 19% of their mean size", "signs": "agree"}, "of_which_zero_point_kJ_mol": -2.4, "reaction_entropy_at_298_K_J_mol_K": -44.3, "ωB97M-V_reaction_free_energy_at_1_bar_kJ_mol": {"100 °C": -29.0, "200 °C": -24.6, "300 °C": -20.2, "400 °C": -15.7}, "paths": [{"whole_spin": "singlet", "tries": 128, "path": "The lowest found. A lower one may exist.", "stages": [{"saddle_between": "the reactants' complex and the products' complex, by descents on the potential, whose saddle is like this one", "imaginary_mode_cm-1": "1555i", "enthalpy_over_the_free_reactants_at_298_K_kJ_mol": {"ωB97M-V": 59.8, "PW6B95-D3(BJ)": 62.1, "PBE0-D3(BJ)": 48.9, "r²SCAN-D4": 38.7, "CCSD(T)": 49.1, "range": "23.4 kJ/mol, 45% of their mean size", "signs": "agree"}, "of_which_zero_point_kJ_mol": -8.1, "entropy_at_298_K_J_mol_K": -179.9, "parting": ["In–C 2.48 Å, order 0.48", "H–N 1.34 Å, order 0.36"], "forming": ["In–N 2.19 Å, order 0.45", "H–C 1.41 Å, order 0.54"], "other_bonds_between_the_two": ["In–H 2.07 Å, order 0.12"], "charge_on_the_first_reactants_atoms_e": 0.04, "structure_Å": "In 0.00 0.00 0.00; C -0.29 1.57 -1.42; H -0.07 1.22 -2.44; H -1.32 1.96 -1.40; H 0.40 2.40 -1.20; C -1.27 -1.44 0.94; H -0.92 -1.64 1.96; H -2.32 -1.09 0.99; H -1.25 -2.39 0.38; C 1.33 1.01 1.84; H 2.01 1.87 1.71; H 1.57 0.49 2.78; H 0.32 1.45 2.00; C 2.31 -2.13 0.29; H 2.05 -2.86 -0.50; H 3.38 -2.28 0.54; H 1.71 -2.37 1.18; N 2.06 -0.76 -0.11; H 1.87 0.11 0.89; C 2.91 -0.30 -1.20; H 2.73 0.77 -1.39; H 2.72 -0.85 -2.14; H 3.98 -0.42 -0.95"}], "lowest_complexes_found": [{"what": "the reactants' complex", "enthalpy_over_the_free_reactants_at_298_K_kJ_mol": {"ωB97M-V": -78.3, "PW6B95-D3(BJ)": -69.1, "PBE0-D3(BJ)": -73.7, "r²SCAN-D4": -77.2, "range": "9.2 kJ/mol, 12% of their mean size", "signs": "agree"}, "entropy_at_298_K_J_mol_K": -170.3, "parting": ["In–C 2.17 Å, order 1.03", "H–N 1.01 Å, order 0.96"], "forming": ["In–N 2.38 Å, order 0.24", "H–C 3.36 Å, order 0.00"], "charge_on_the_first_reactants_atoms_e": -0.25}]}], "rates": {"°C": [100, 200, 300, 400], "log10_rate_constant_cm3_per_molecule_and_s": {"ωB97M-V": [-23.4, -21.8, -20.6, -19.7], "PW6B95-D3(BJ)": [-23.7, -22.0, -20.8, -19.9], "PBE0-D3(BJ)": [-21.9, -20.6, -19.6, -18.9], "r²SCAN-D4": [-20.5, -19.5, -18.7, -18.1], "CCSD(T)": [-21.9, -20.6, -19.6, -18.9], "range": [3.2, 2.5, 2.1, 1.8]}, "ωB97M-V_log10_chance_per_collision": [-13.9, -12.4, -11.3, -10.4], "ωB97M-V_limited_at_300_°C_by": "a saddle", "ωB97M-V_tunnelling_factor_at_the_highest_saddle": [6.7, 2.9, 2.0, 1.7]}, "run_times": ["search over shapes, conformers and spins, with the learned potential OrbMol-v2, 4 runs (5 to 18 atoms): 9 to 57 s each on 4 vCPUs (AMD EPYC, Intel Xeon).", "ωB97X-D3(BJ) relaxations and vibrations, and single points in four functionals, in PySCF, 3 runs (5 to 13 atoms): 15 to 356 s each on 4 vCPUs (AMD EPYC).", "ωB97X-D3(BJ) relaxations and vibrations, and single points in four functionals, in PySCF (18 atoms): 630 s on 8 vCPUs (AMD EPYC).", "search for a reaction's path, with the learned potential OrbMol-v2, 2 runs (23 atoms): 383 to 535 s each on 16 vCPUs (Intel Xeon).", "ωB97X-D3(BJ) saddle search and vibrations, and single points in four functionals, in PySCF (23 atoms): 1,702 s on 8 vCPUs (AMD EPYC).", "ωB97X-D3(BJ) relaxation of a complex, its vibrations, and single points in four functionals, in PySCF (23 atoms): 1,683 s on 8 vCPUs (AMD EPYC).", "CCSD(T) in a triple-zeta basis, and MP2 in that and a quadruple-zeta one, in PySCF (23 atoms): 3,792 s on 32 vCPUs (Intel Xeon).", "CCSD(T) in a triple-zeta basis, and MP2 in that and a quadruple-zeta one, in PySCF (13 atoms): 517 s on 8 vCPUs (AMD EPYC).", "CCSD(T) in a triple-zeta basis, and MP2 in that and a quadruple-zeta one, in PySCF, 2 runs (5 to 10 atoms): 7 to 91 s each on 4 vCPUs (AMD EPYC).", "CCSD(T) in a triple-zeta basis, and MP2 in that and a quadruple-zeta one, in PySCF (18 atoms): 1,574 s on 16 vCPUs (AMD EPYC)."]}